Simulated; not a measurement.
{"series": "Pairs of Fe on a site of Ga with a defect on a site of Ga in wurtzite GaN, at the charge 0", "what_changes": "the partner", "about": "These values are gathered from the members' own records, and the series may have further members that aren't given here. A pair of members is compared in the methods that have both. The methods disagree on it if two put it in opposite orders, each by more than any stated margin, and it's otherwise too close to tell if one is within that margin. Signs are counted likewise. A percentage is null where the mean size is within the margin. Agreement between methods doesn't show that they're right.", "quantities": [{"quantity": "the relaxation volume, in Å³", "methods_and_checks": ["Plane-wave PAW DFT, from supercells' stresses, with each method on its own lattice. Against measurements, and as a share of their mean size, HSE06 missed the volumes of 12 dopants in Si, Ge, GaAs and diamond by 20% on average, the pressure shifts of 16 levels in Si, Ge, GaAs and InP by 19%, and the traceless dipoles of 6 defects in Si and diamond by 26%, with every clear sign right. Most of those levels' shifts are largely the band's own. No other host was checked, and so no oxide or nitride."], "members": [{"member": "B on a site of Ga", "HSE06": -12.6, "DD-r²SCAN": -11.9, "r²SCAN": -12.4}, {"member": "Be on a site of Ga", "HSE06": -4.0, "DD-r²SCAN": -3.3, "r²SCAN": -5.8}, {"member": "Ca on a site of Ga", "HSE06": 10.5, "DD-r²SCAN": 10.9, "r²SCAN": 10.1, "HSEsol": 9.9}, {"member": "Cd on a site of Ga", "HSE06": 8.2, "DD-r²SCAN": 8.5, "r²SCAN": 7.9}, {"member": "Ge on a site of Ga", "HSE06": 1.5, "DD-r²SCAN": 1.7, "r²SCAN": 1.8}, {"member": "Li on a site of Ga", "HSE06": 2.7, "DD-r²SCAN": 3.1, "r²SCAN": 0.7}, {"member": "Mg on a site of Ga", "HSE06": 2.9, "DD-r²SCAN": 3.1, "r²SCAN": 2.5}, {"member": "Si on a site of Ga", "HSE06": -2.8, "DD-r²SCAN": -2.5, "r²SCAN": -2.8}, {"member": "Sn on a site of Ga", "HSE06": 9.0, "DD-r²SCAN": 9.1, "r²SCAN": 9.5}, {"member": "Zn on a site of Ga", "HSE06": 1.9, "DD-r²SCAN": 2.0, "r²SCAN": 1.1}, {"member": "a vacancy of Ga", "HSE06": 3.6, "DD-r²SCAN": 3.8, "r²SCAN": 2.1}], "agreement": {"margin": 0.7, "all methods": {"on_each_member's_sign": {"agree": 10, "disagree": 0, "too_close_to_tell": 1}, "on_each_pair's_order": {"agree": 45, "disagree": 1, "too_close_to_tell": 9}}, "DD-r²SCAN against HSE06": {"on_each_member's_sign": {"agree": 11, "disagree": 0}, "on_each_pair's_order": {"agree": 50, "disagree": 0, "too_close_to_tell": 5}, "mean_difference": 0.327, "mean_absolute_difference_as_percent_of_the_mean_size": 6.0, "mean_absolute_difference_in_changes_between_members_as_percent_of_their_mean_size": 3.2}, "r²SCAN against HSE06": {"on_each_member's_sign": {"agree": 10, "disagree": 0, "too_close_to_tell": 1}, "on_each_pair's_order": {"agree": 47, "disagree": 1, "too_close_to_tell": 7}, "mean_difference": -0.564, "mean_absolute_difference_as_percent_of_the_mean_size": 13.7, "mean_absolute_difference_in_changes_between_members_as_percent_of_their_mean_size": 13.5}}}]}